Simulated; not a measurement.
{"reaction": "Al(C2H5)3 + Cl → Al(CH3CH)(C2H5)2 + HCl", "what": "Abstraction in the gas: Cl takes H from C.", "about": "One reaction of two uncharged molecules in the gas. The first is a precursor for atomic layer or chemical vapour deposition, a fragment of one or the product of its earlier exchanges, and the other a co-reactant, etchant, by-product or radical that it may meet. Such reactions run where doses overlap, and are only analogues of those on a surface. The reaction was listed by rule, so the same pair may react faster in another way, and its molecules may never have been made. Each is taken as a monomer, though some, such as BH3 and many of Al's, dimerise. Formulas show which atoms are joined, and no multiple bonds.", "method": {"program": "PySCF 2.15.1, in Gaussian basis sets with density fitting. Elements beyond Kr have scalar-relativistic core potentials, and lighter ones no relativity.", "search": "The learned potential OrbMol-v2 searched each molecule's shapes, conformers and spins. It sought the path from random guesses with the bonds half made, and by drawing the free molecules together, and followed each saddle down on both sides. Isomers of one complex are taken to interconvert freely.", "structures": "The lowest few forms of each molecule and the lowest path's saddles were relaxed in ωB97X-D3(BJ), in def2-TZVP with def2-SVP on C and H. So were that path's intermediates, and the reactants' complex and the deepest one where the potential binds them by over 34 kJ/mol, in one whole spin. That functional also gave the harmonic vibrations (by finite differences), the dipoles, the Mayer bond orders and the Hirshfeld charges, whose free atoms are spherical, spin-restricted Hartree–Fock ones.", "energies": "Single points on those structures in def2-TZVPD, with no counterpoise correction. ωB97M-V is the main method, and each molecule has the spin that is lowest in it. Open shells are unrestricted, and so is a singlet saddle, pair's complex or molecule with a partly filled d shell, where ωB97X-D3(BJ) finds that lower. Those states were tested for stability only in that functional, from which the others start. The d⁰ molecules of Cr, Ru and Os were tested too, unless a doubt says otherwise, but are taken as open shells only where all four functionals prefer that by 8 kJ/mol or more, since exact exchange favours it. Other singlet molecules are restricted and untested. r²SCAN has no exact exchange, and usually puts barriers too low. Spin–orbit coupling is left out, but for the levels of free O, OH and halogen atoms, which are from separate first-order PBE0 runs in our DFT code.", "CCSD(T)": "On restricted Hartree–Fock orbitals with a frozen core, in def2-TZVPP, plus MP2's change on going to def2-QZVPP. It isn't extrapolated to a complete basis. Transition metals' outer s and p shells, and the d shells of Ga to Br and In to I, are correlated in these valence bases with no counterpoise correction, which overbinds their saddles and complexes (by up to 26 kJ/mol, or 39%, in a few tests in MP2).", "thermal_terms": "Ideal gases at 1 bar, of rigid rotors with unscaled harmonic vibrations, each in one conformer. The entropy of modes under about 100 cm⁻¹ is damped by Grimme's formula. All the methods share these terms."}, "known_errors": ["Against measurements on small molecules, ωB97M-V missed three of our five marks. Its reaction enthalpies are off by 7 kJ/mol on average (8%) in 27 cases with no transition metal, which passed, and by 20 (24%) in 14 with one, which missed. Its 16 rates of abstraction are off threefold on average, which passed. Its 12 other rates are off twentyfold, and their changes between like cases by 106%, which missed. The worst are its only two of transition metals: Ti(NMe2)4 with NH3 is ten million times too slow, for no known reason, and Fe(CO)4 with H2, which changes spin, 20,000 times too fast. Its 20 activation energies are off by 7 kJ/mol (42%), which missed. In that order CCSD(T), which lacks that Ti case, is off by 6%, 16%, elevenfold, eightfold and 21%. Four more cases have no calculated rate. Nearly all the rates are of silanes and germanes, and none is of Mo, W, Ru, Rh or Ir, nor of an exchange between centres, a silylation, an addition to an oxo or a transfer of O.", "In 47 random cases with a rate, most of them small, a separate search from other random starts gave one over ten times higher in 1 (2%), by 300,000 times, and over ten times lower in 2.", "DFT refines only the potential's lowest saddle for a stage, unless that fails. "], "molecules": {"Al(C2H5)3": {"spin": "singlet", "reacting_bonds": ["C–H 1.11 Å, order 0.90"], "charges_e": ["Al +0.57", "C -0.26"], "dipole_D": 0.0, "symmetry_number": 3}, "Cl": {"spin": "doublet", "dipole_D": 0.0, "symmetry_number": 1}, "Al(CH3CH)(C2H5)2": {"spin": "doublet", "charges_e": ["Al +0.53"], "dipole_D": 0.62, "symmetry_number": 1}, "HCl": {"spin": "singlet", "reacting_bonds": ["Cl–H 1.28 Å, order 0.99"], "charges_e": ["Cl -0.13"], "dipole_D": 1.26, "symmetry_number": 1}}, "reaction_enthalpy_at_298_K_kJ_mol": {"ωB97M-V": -45.4, "PW6B95-D3(BJ)": -47.3, "PBE0-D3(BJ)": -50.2, "r²SCAN-D4": -61.4, "CCSD(T)": -41.5, "range": "19.9 kJ/mol, 40% of their mean size", "signs": "agree"}, "of_which_zero_point_kJ_mol": -14.9, "reaction_entropy_at_298_K_J_mol_K": 31.6, "ωB97M-V_reaction_free_energy_at_1_bar_kJ_mol": {"100 °C": -57.3, "200 °C": -60.8, "300 °C": -64.3, "400 °C": -67.8}, "paths": [{"whole_spin": "doublet", "tries": 224, "path": "The lowest found, which DFT didn't confirm whole, so it has no rate. A lower one may exist.", "stages": [{"no_saddle_in_DFT": "The potential has one between the reactants' complex and the products' complex. DFT converged no saddle from it.", "electronic_energy_of_the_potentials_saddle_over_the_free_reactants_kJ_mol": {"ωB97M-V": -60.7, "PW6B95-D3(BJ)": -69.8, "PBE0-D3(BJ)": -78.0, "r²SCAN-D4": -92.6, "range": "31.9 kJ/mol, 42% of their mean size", "signs": "agree"}}], "lowest_complexes_found": [{"what": "the reactants' complex", "enthalpy_over_the_free_reactants_at_298_K_kJ_mol": {"ωB97M-V": -238.1, "PW6B95-D3(BJ)": -248.1, "PBE0-D3(BJ)": -247.9, "r²SCAN-D4": -265.9, "range": "27.8 kJ/mol, 11% of their mean size", "signs": "agree"}, "entropy_at_298_K_J_mol_K": -106.9, "parting": ["C–H 1.10 Å, order 0.92"], "forming": ["Cl–H 3.15 Å, order 0.00"], "other_bonds_between_the_two": ["Al–Cl 2.14 Å, order 1.08"], "charge_on_the_first_reactants_atoms_e": 0.27, "spin_on_them": 0.98}]}], "notes_on_the_results": {"doubts": ["At 100 °C and 1 bar a complex's free energy in ωB97M-V is 141 kJ/mol under both the free reactants' and the products'. So once collisions have cooled it the pair can be held there."]}, "run_times": ["search over shapes, conformers and spins, with the learned potential OrbMol-v2, 3 runs (2 to 22 atoms): 10 to 98 s each on 4 vCPUs (AMD EPYC).", "ωB97X-D3(BJ) relaxations and vibrations, and single points in four functionals, in PySCF, 2 runs (21 to 22 atoms): 856 to 1,574 s each on 8 vCPUs (AMD EPYC).", "ωB97X-D3(BJ) relaxations and vibrations, and single points in four functionals, in PySCF, 2 runs (1 to 2 atoms): 4 to 8 s each on 4 vCPUs (AMD EPYC).", "search for a reaction's path, with the learned potential OrbMol-v2, 2 runs (23 atoms): 565 to 692 s each on 16 vCPUs (AMD EPYC).", "ωB97X-D3(BJ) saddle search and vibrations, and single points in four functionals, in PySCF (23 atoms): 17,393 s on 8 vCPUs (AMD EPYC).", "ωB97X-D3(BJ) relaxation of a complex, its vibrations, and single points in four functionals, in PySCF (23 atoms): 2,405 s on 8 vCPUs (AMD EPYC).", "CCSD(T) in a triple-zeta basis, and MP2 in that and a quadruple-zeta one, in PySCF, 2 runs (21 to 22 atoms): 1,993 to 14,241 s each on 32 vCPUs (AMD EPYC).", "CCSD(T) in a triple-zeta basis, and MP2 in that and a quadruple-zeta one, in PySCF, 2 runs (1 to 2 atoms): 4 s each on 4 vCPUs (AMD EPYC)."]}